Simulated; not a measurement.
{"material": "Fd-3m MgSc₂S₄(110) on Fm-3m CaSe(100)", "family": "junctions of semiconductors and insulators", "design": {"substrate": "CaSe", "film": "MgSc2S4", "fit": 1}, "method": "One abrupt interface between two stoichiometric slabs in vacuum, at 0 K, with the film strained to the substrate. Indices are on the axes of each space group's standard setting. Each crystal was relaxed beforehand in r²SCAN+rVV10 in VASP. The learned potential PET-MAD ranked its faces and endings, and with D3 chose the arrangement, and but for magnetic metals and some other magnets set the film's thinning and inner displacements and each slab's far face, which DFT holds as they are. r²SCAN+rVV10 in our DFT code (PAW, 480 eV, dipole correction) relaxed up to 6 Å on each side of the interface, and the same atoms of each slab alone, for up to three pairs of endings. The values are those of the pair with the highest work of separation less the cost of its two cuts, which is the potential's less what the bare slabs gain in DFT. Band edges are those of the unstrained bulk crystals in HSE06, plus any spin–orbit shift from r²SCAN in VASP, lined up by the atoms' potentials in each slab's middle, and followed to the interface along any field there.", "check_against_measurements": {"summary": "The valence offsets were compared with published measurements on 103 pairs, whatever face was measured, and the conduction offsets on 40, many of them derived from measured gaps. They were 0.91 and 0.93 eV off (root mean square). Half of the valence offsets were within 0.38 eV, but 19 missed by over 1 eV, and the worst by 3.9 eV. Sorted afterwards, those with a face that is said to be made neutral by a partly filled plane, or with a warning of a field, did no better than predicting no change, and those with a gap of over 6 eV were about 1.2 eV off. The work and the dipole are unchecked. About a fifth of the library was added after this comparison: most of its magnets, ordered alloys and semimetals, every crystal of over 24 atoms, and those with Pr, Nd or a noble gas.", "properties": {"valence offset": {"bar": "missed, with a mean error in a change of 0.92 eV, against a bar of 0.35 and 1.76 for predicting no change", "least_change_taken_as_resolved": "0.95 eV"}, "conduction offset": {"bar": "missed, with a mean error in a change of 0.70 eV, against a bar of 0.35 and 1.42 for predicting no change", "least_change_taken_as_resolved": "0.95 eV"}}}, "known_limit": "Our DFT code often warns that a k-mesh, which is shifted off Γ, lacks the crystal's symmetry. For 107 bulk crystals with that warning, the HSE06 gaps were within 0.1 eV of VASP's. Its effect on the slabs is untested.", "warnings": ["Nothing tests how far the two crystals would react in time, or whether this interface could be grown. Other faces, endings or oxygen contents can give very different values."], "caution": "Some of these results are doubtful; see the notes after them.", "substrate": {"formula": "CaSe", "space_group": "Fm-3m", "lattice_lengths_A": [5.92, 5.92, 5.92], "face": "(100)", "cells_in_the_ending": 1, "outer_planes_before_relaxing": "CaSe, CaSe at 3.0 Å", "on_the_relaxed_bare_face": "each element's outermost atom lies at a depth of 0.0 Å for Se and 0.1 Å for Ca", "hse06_gap_eV": 2.85, "r2scan_rvv10_gap_without_spin_orbit_coupling_eV": 2.46, "spin_orbit_coupling_included": true, "bare_ionisation_energy_eV": 5.03, "bare_electron_affinity_eV": 2.19}, "film": {"formula": "MgSc2S4", "space_group": "Fd-3m", "lattice_lengths_A": [10.634, 10.634, 10.634], "face": "(110)", "cells_in_the_ending": 1, "outer_planes_before_relaxing": "ScS₂, Mg₂Sc₂S₄ at 2.0 Å (the cut goes through a plane of Sc₂S₄, and leaves it partly filled, with ScS₂)", "on_the_relaxed_bare_face": "each element's outermost atom lies at a depth of 0.0 Å for S, 0.4 Å for Sc and 1.3 Å for Mg", "note": "The lattice lengths are the unstrained crystal's, and the bare levels the strained film's.", "hse06_gap_eV": 2.61, "r2scan_rvv10_gap_without_spin_orbit_coupling_eV": 1.96, "spin_orbit_coupling_included": false, "bare_ionisation_energy_eV": 6.49, "bare_electron_affinity_eV": 3.89}, "fit": "2 cells of MgSc₂S₄(110) on 9 of CaSe(100), with [1-12] along [011], in 157.7 Å² and 266 atoms; the film is strained by +2.3% and −3.6% in the plane and +0.7% along its normal", "values": {"valence_offset_eV": -0.9, "conduction_offset_eV": -1.13, "work_of_separation_J_per_m2": 0.54, "shortest_distance_across_A": 2.64, "interface_dipole_eV": 0.56, "alignment": "staggered (type II), with the lower conduction edge in MgSc₂S₄ and the higher valence edge in CaSe"}, "standard_errors": {}, "definitions": {"valence_offset_eV": "The film's valence edge less the substrate's.", "conduction_offset_eV": "The film's conduction edge less the substrate's.", "work_of_separation_J_per_m2": "The energy to part the interface into two relaxed slabs, with the film still strained.", "shortest_distance_across_A": "The shortest distance between an atom of the substrate and one of the film.", "interface_dipole_eV": "How far joining raises the film's levels against the substrate's, from where a common vacuum level puts them."}, "search": ["the learned potential PET-MAD, with D3's dispersion, relaxed 32 placings, and has a work of separation of 0.59 J/m² for this one", "CaSe ends, before relaxing and in one cell of its face, in CaSe, CaSe at 3.0 Å", "MgSc₂S₄ ends, before relaxing and in one cell of its face, in ScS₂, Mg₂Sc₂S₄ at 2.0 Å (the cut goes through a plane of Sc₂S₄, and leaves it partly filled, with ScS₂)"], "other_endings": [], "bonding": "shortest distance across 2.64 Å (Sc–Se, the film's atom first); contacts within 1.17 times their covalent radii and 0.7 Å of both atoms' shortest: Sc–Se 1.3 per nm² at 2.64–2.69 Å, S–Ca 2.5 per nm² at 2.68–3.06 Å", "structure": {"cell_A": [[-12.559, 0.0, 0.0], [-4.186, -12.559, 0.0], [0.0, 0.0, 53.76]], "symbols": "Ca Se Ca Se Ca Se Ca Se Ca Se Ca Se Ca Se Ca Se Ca Se Ca Se Ca Se Ca Se Ca Se Ca Se Ca Se Ca Se Ca Se Ca Se Ca Se Ca Se Ca Se Ca Se Ca Se Ca Se Ca Se Ca Se Ca Se Ca Se Ca Se Ca Se Ca Se Ca Se Ca Se Ca Se Ca Se Ca Se Ca Se Ca Se Ca Se Ca Se Ca Se Ca Se Ca Se Ca Se Ca Se Ca Se Ca Se Ca Se Ca Se Ca Se Ca Se Ca Se Ca Se Ca Se Ca Se Ca Se Ca Se Ca Se Ca Se Ca Se Ca Se Ca Se Ca Se S Sc S Mg Mg Sc Sc S S S S S S Sc Sc S S Mg Mg Sc Sc S S S S S S Sc Sc S S Mg Mg Sc Sc S S S S S S Sc Sc S S Mg Mg Sc Sc S S S S S S Sc Sc S S Mg Mg Sc Sc S S S S S Sc S S Sc S Mg Mg Sc Sc S S S S S S Sc Sc S S Mg Mg Sc Sc S S S S S S Sc Sc S S Mg Mg Sc Sc S S S S S S Sc Sc S S Mg Mg Sc Sc S S S S S S Sc Sc S S Mg Mg Sc Sc S S S S S Sc S", "substrate_atoms": 126, "positions_from_the_learned_potential_A": [[-12.56, -8.37, 7.44], [-10.47, -6.28, 7.32], [-10.47, -6.28, 10.29], [-12.56, -8.37, 10.33], [-12.56, -8.37, 13.27], [-10.47, -6.28, 13.27], [-10.47, -6.28, 16.23], [-12.56, -8.37, 16.23], [-12.56, -8.37, 19.19], [-10.47, -6.28, 19.19], [-10.5, -6.28, 22.12], [-12.55, -8.4, 22.15], [-12.5, -8.36, 25.22], [-10.47, -6.23, 24.94], [-12.56, -4.19, 7.44], [-10.47, -2.09, 7.32], [-10.47, -2.09, 10.29], [-12.56, -4.19, 10.33], [-12.56, -4.19, 13.27], [-10.47, -2.09, 13.27], [-10.47, -2.09, 16.23], [-12.56, -4.19, 16.23], [-12.56, -4.19, 19.19], [-10.47, -2.09, 19.19], [-10.49, -2.07, 22.1], [-12.55, -4.14, 22.12], [-12.55, -4.22, 25.15], [-10.46, -1.99, 25.05], [-8.37, -8.37, 7.44], [-6.28, -6.28, 7.32], [-6.28, -6.28, 10.29], [-8.37, -8.37, 10.33], [-8.37, -8.37, 13.27], [-6.28, -6.28, 13.27], [-6.28, -6.28, 16.23], [-8.37, -8.37, 16.23], [-8.37, -8.37, 19.19], [-6.28, -6.28, 19.19], [-6.29, -6.29, 22.13], [-8.37, -8.37, 22.08], [-8.55, -8.42, 25.01], [-6.4, -6.35, 25.1], [-8.37, -4.19, 7.44], [-6.28, -2.09, 7.32], [-6.28, -2.09, 10.29], [-8.37, -4.19, 10.33], [-8.37, -4.19, 13.27], [-6.28, -2.09, 13.27], [-6.28, -2.09, 16.23], [-8.37, -4.19, 16.23], [-8.37, -4.19, 19.19], [-6.28, -2.09, 19.19], [-6.23, -2.1, 22.22], [-8.37, -4.16, 22.1], [-8.4, -4.2, 24.94], [-6.27, -2.2, 25.18], [-8.37, -0.0, 7.44], [-10.47, -10.47, 7.32], [-10.47, -10.47, 10.29], [-8.37, -0.0, 10.33], [-8.37, -0.0, 13.27], [-10.47, -10.47, 13.27], [-10.47, -10.47, 16.23], [-8.37, -0.0, 16.23], [-8.37, -0.0, 19.19], [-10.47, -10.47, 19.19], [-10.45, -10.47, 22.16], [-8.37, -0.01, 22.07], [-12.48, -12.51, 24.93], [-10.47, -10.51, 25.07], [-4.19, -8.37, 7.44], [-14.65, -6.28, 7.32], [-14.65, -6.28, 10.29], [-4.19, -8.37, 10.33], [-4.19, -8.37, 13.27], [-2.09, -6.28, 13.27], [-14.65, -6.28, 16.23], [-4.19, -8.37, 16.23], [-4.19, -8.37, 19.19], [-2.09, -6.28, 19.19], [-14.61, -6.27, 22.16], [-4.2, -8.36, 22.14], [-4.09, -8.34, 25.03], [-14.56, -6.31, 25.01], [-4.19, -4.19, 7.44], [-2.09, -2.09, 7.32], [-2.09, -2.09, 10.29], [-4.19, -4.19, 10.33], [-4.19, -4.19, 13.27], [-2.09, -2.09, 13.27], [-2.09, -2.09, 16.23], [-4.19, -4.19, 16.23], [-4.19, -4.19, 19.19], [-2.09, -2.09, 19.19], [-2.11, -2.09, 22.23], [-4.19, -4.22, 22.2], [-4.08, -4.22, 25.25], [-2.06, -2.05, 25.17], [-4.19, -0.0, 7.44], [-6.28, -10.47, 7.32], [-6.28, -10.47, 10.29], [-4.19, -0.0, 10.33], [-4.19, -0.0, 13.27], [-6.28, -10.47, 13.27], [-6.28, -10.47, 16.23], [-4.19, -0.0, 16.23], [-4.19, -0.0, 19.19], [-6.28, -10.47, 19.19], [-6.31, -10.46, 22.21], [-4.18, -0.0, 22.22], [-4.21, -0.03, 25.33], [-6.3, -10.37, 25.21], [-12.56, -0.0, 7.44], [-14.65, -10.47, 7.32], [-14.65, -10.47, 10.29], [-0.0, -0.0, 10.33], [0.0, 0.0, 13.27], [-14.65, -10.47, 13.27], [-14.65, -10.47, 16.23], [0.0, 0.0, 16.23], [0.0, 0.0, 19.19], [-14.65, -10.47, 19.19], [-14.64, -10.44, 22.19], [-4.19, -12.53, 22.15], [-4.28, -12.43, 25.06], [-14.65, -10.43, 25.18], [-8.01, -9.28, 46.44], [-6.32, -7.79, 45.88], [-4.25, -6.3, 46.05], [-9.27, -10.09, 44.56], [-9.34, -5.21, 44.04], [-4.94, -4.67, 44.21], [-3.01, -7.49, 44.22], [-5.05, -9.13, 44.25], [-9.29, -12.55, 44.29], [-7.17, -6.13, 44.27], [-11.56, -9.28, 44.34], [-4.2, -6.23, 42.45], [-6.18, -3.02, 42.66], [-12.49, -7.76, 42.53], [-6.26, -7.78, 42.35], [-8.26, -9.28, 42.31], [-10.46, -6.21, 42.26], [-7.21, -3.85, 40.52], [-3.1, -5.33, 40.52], [-7.25, -10.87, 40.52], [-9.34, -7.73, 40.52], [-11.46, -9.15, 40.52], [-7.22, -6.32, 40.52], [-9.23, -12.5, 40.52], [-5.26, -9.23, 40.52], [-10.43, -6.2, 38.76], [-8.25, -9.26, 38.75], [-6.2, -7.73, 38.63], [-12.48, -7.73, 38.63], [-6.15, -2.98, 38.51], [-4.15, -6.2, 38.5], [-9.3, -10.13, 36.74], [-9.38, -5.33, 36.74], [-5.15, -4.59, 36.74], [-3.06, -7.73, 36.74], [-5.18, -9.15, 36.74], [-5.13, -0.04, 36.74], [-7.14, -6.22, 36.74], [-11.54, -9.23, 36.74], [-4.15, -6.2, 34.97], [-6.16, -2.98, 34.97], [-12.48, -7.73, 34.84], [-6.2, -7.73, 34.84], [-8.25, -9.26, 34.72], [-10.43, -6.2, 34.72], [-7.15, -3.82, 32.9], [-2.97, -5.2, 33.11], [-7.28, -10.88, 32.97], [-9.4, -7.76, 32.95], [-11.53, -9.16, 32.92], [-7.28, -6.29, 33.01], [-9.18, -12.53, 32.88], [-5.26, -9.24, 32.87], [-10.51, -6.27, 31.13], [-8.31, -9.26, 31.19], [-6.35, -7.67, 31.13], [-12.52, -7.82, 30.92], [-5.98, -2.79, 30.96], [-4.18, -6.22, 31.23], [-9.47, -9.95, 29.06], [-9.69, -5.63, 28.89], [-4.87, -4.55, 29.55], [-3.22, -7.51, 29.39], [-5.34, -8.98, 29.04], [-9.18, -12.44, 28.95], [-7.14, -5.74, 29.51], [-11.83, -9.38, 29.02], [-4.22, -6.04, 27.64], [-6.51, -7.21, 27.67], [-8.88, -7.91, 27.73], [-12.19, -3.0, 46.44], [-10.5, -1.51, 45.88], [-8.44, -0.02, 46.05], [-13.46, -3.81, 44.56], [-5.15, -11.49, 44.04], [-13.31, -10.95, 44.21], [-7.19, -1.21, 44.22], [-9.24, -2.86, 44.25], [-13.48, -6.27, 44.29], [-15.54, -12.41, 44.27], [-3.19, -3.0, 44.34], [-12.57, -12.51, 42.45], [-14.55, -9.3, 42.66], [-4.12, -1.48, 42.53], [-10.45, -1.5, 42.35], [-12.45, -3.0, 42.31], [-6.27, -12.49, 42.26], [-15.58, -10.13, 40.52], [-11.47, -11.61, 40.52], [-11.43, -4.59, 40.52], [-0.97, -1.45, 40.52], [-3.08, -2.87, 40.52], [-11.41, -0.04, 40.52], [-13.42, -6.22, 40.52], [-9.44, -2.95, 40.52], [-6.25, -12.48, 38.76], [-12.44, -2.98, 38.75], [-10.39, -1.45, 38.63], [-4.11, -1.45, 38.63], [-14.53, -9.26, 38.51], [-12.52, -12.48, 38.5], [-13.49, -3.85, 36.74], [-5.19, -11.61, 36.74], [-13.53, -10.87, 36.74], [-7.25, -1.45, 36.74], [-9.36, -2.87, 36.74], [-13.5, -6.32, 36.74], [-15.51, -12.5, 36.74], [-3.17, -2.95, 36.74], [-12.52, -12.48, 34.97], [-14.53, -9.26, 34.97], [-4.11, -1.45, 34.84], [-10.39, -1.45, 34.84], [-12.43, -2.98, 34.72], [-6.24, -12.48, 34.72], [-15.58, -10.14, 33.05], [-11.37, -11.58, 33.04], [-11.46, -4.64, 32.95], [-0.97, -1.44, 32.98], [-3.08, -2.79, 32.89], [-11.37, -0.04, 32.91], [-13.42, -6.3, 32.91], [-9.43, -3.01, 33.01], [-6.11, -12.36, 31.2], [-12.43, -3.01, 31.23], [-10.34, -1.59, 31.14], [-3.91, -1.31, 30.8], [-14.85, -9.51, 30.76], [-12.55, -12.46, 31.07], [-13.45, -4.08, 29.25], [-4.44, -10.94, 30.21], [-13.52, -11.12, 29.24], [-7.1, -1.19, 29.36], [-8.98, -2.95, 29.42], [-13.61, -6.51, 29.13], [-11.46, -0.12, 29.08], [-3.05, -2.95, 29.05], [-8.43, -0.15, 27.58], [-10.35, -1.88, 27.71], [-11.51, -4.13, 27.75]], "relaxed_positions_A": [[-12.56, -8.37, 7.44], [-10.47, -6.28, 7.32], [-10.47, -6.28, 10.29], [-12.56, -8.37, 10.33], [-12.56, -8.37, 13.27], [-10.47, -6.28, 13.27], [-10.47, -6.28, 16.23], [-12.56, -8.37, 16.23], [-12.56, -8.37, 19.19], [-10.47, -6.28, 19.19], [-10.49, -6.28, 22.1], [-12.56, -8.4, 22.14], [-12.51, -8.36, 25.11], [-10.47, -6.24, 24.94], [-12.56, -4.19, 7.44], [-10.47, -2.09, 7.32], [-10.47, -2.09, 10.29], [-12.56, -4.19, 10.33], [-12.56, -4.19, 13.27], [-10.47, -2.09, 13.27], [-10.47, -2.09, 16.23], [-12.56, -4.19, 16.23], [-12.56, -4.19, 19.19], [-10.47, -2.09, 19.19], [-10.48, -2.08, 22.09], [-12.55, -4.15, 22.13], [-12.55, -4.23, 25.13], [-10.45, -1.99, 25.07], [-8.37, -8.37, 7.44], [-6.28, -6.28, 7.32], [-6.28, -6.28, 10.29], [-8.37, -8.37, 10.33], [-8.37, -8.37, 13.27], [-6.28, -6.28, 13.27], [-6.28, -6.28, 16.23], [-8.37, -8.37, 16.23], [-8.37, -8.37, 19.19], [-6.28, -6.28, 19.19], [-6.28, -6.29, 22.11], [-8.37, -8.37, 22.09], [-8.55, -8.43, 25.0], [-6.4, -6.36, 25.11], [-8.37, -4.19, 7.44], [-6.28, -2.09, 7.32], [-6.28, -2.09, 10.29], [-8.37, -4.19, 10.33], [-8.37, -4.19, 13.27], [-6.28, -2.09, 13.27], [-6.28, -2.09, 16.23], [-8.37, -4.19, 16.23], [-8.37, -4.19, 19.19], [-6.28, -2.09, 19.19], [-6.24, -2.11, 22.19], [-8.37, -4.17, 22.1], [-8.4, -4.21, 24.93], [-6.27, -2.21, 25.2], [-8.37, -0.0, 7.44], [-10.47, -10.47, 7.32], [-10.47, -10.47, 10.29], [-8.37, -0.0, 10.33], [-8.37, 0.0, 13.27], [-10.47, -10.47, 13.27], [-10.47, -10.47, 16.23], [-8.37, 0.0, 16.23], [-8.37, 0.0, 19.19], [-10.47, -10.47, 19.19], [-10.45, -10.48, 22.14], [-8.38, -0.02, 22.09], [-12.48, -12.51, 24.93], [-10.47, -10.51, 25.08], [-4.19, -8.37, 7.44], [-14.65, -6.28, 7.32], [-14.65, -6.28, 10.29], [-4.19, -8.37, 10.33], [-4.19, -8.37, 13.27], [-2.09, -6.28, 13.27], [-14.65, -6.28, 16.23], [-4.19, -8.37, 16.23], [-4.19, -8.37, 19.19], [-2.09, -6.28, 19.19], [-14.62, -6.27, 22.14], [-4.19, -8.37, 22.13], [-4.09, -8.35, 25.0], [-14.58, -6.31, 25.01], [-4.19, -4.19, 7.44], [-2.09, -2.09, 7.32], [-2.09, -2.09, 10.29], [-4.19, -4.19, 10.33], [-4.19, -4.19, 13.27], [-2.09, -2.09, 13.27], [-2.09, -2.09, 16.23], [-4.19, -4.19, 16.23], [-4.19, -4.19, 19.19], [-2.09, -2.09, 19.19], [-2.1, -2.1, 22.2], [-4.19, -4.21, 22.2], [-4.09, -4.22, 25.2], [-2.05, -2.07, 25.18], [-4.19, -0.0, 7.44], [-6.28, -10.47, 7.32], [-6.28, -10.47, 10.29], [-4.19, -0.0, 10.33], [-4.19, 0.0, 13.27], [-6.28, -10.47, 13.27], [-6.28, -10.47, 16.23], [-4.19, 0.0, 16.23], [-4.19, 0.0, 19.19], [-6.28, -10.47, 19.19], [-6.31, -10.46, 22.19], [-4.18, -0.01, 22.21], [-4.2, -0.03, 25.22], [-6.29, -10.37, 25.24], [-12.56, -0.0, 7.44], [-14.65, -10.47, 7.32], [-14.65, -10.47, 10.29], [-0.0, -0.0, 10.33], [0.0, 0.0, 13.27], [-14.65, -10.47, 13.27], [-14.65, -10.47, 16.23], [0.0, 0.0, 16.23], [0.0, 0.0, 19.19], [-14.65, -10.47, 19.19], [-14.64, -10.45, 22.17], [-4.18, -12.53, 22.16], [-4.28, -12.44, 25.04], [-14.66, -10.43, 25.24], [-8.01, -9.27, 46.48], [-6.32, -7.78, 45.92], [-4.26, -6.29, 46.1], [-9.28, -10.08, 44.61], [-9.35, -5.2, 44.08], [-4.95, -4.66, 44.26], [-3.01, -7.48, 44.26], [-5.06, -9.13, 44.29], [-9.3, -12.54, 44.34], [-7.18, -6.12, 44.31], [-11.57, -9.27, 44.38], [-4.21, -6.23, 42.49], [-6.18, -3.01, 42.7], [-12.5, -7.76, 42.58], [-6.27, -7.78, 42.39], [-8.27, -9.27, 42.36], [-10.46, -6.21, 42.31], [-7.22, -3.85, 40.57], [-3.11, -5.32, 40.57], [-7.25, -10.86, 40.57], [-9.35, -7.72, 40.57], [-11.46, -9.14, 40.57], [-7.23, -6.31, 40.57], [-9.24, -12.5, 40.57], [-5.26, -9.23, 40.57], [-10.44, -6.19, 38.8], [-8.26, -9.25, 38.8], [-6.21, -7.72, 38.67], [-12.49, -7.72, 38.68], [-6.16, -2.97, 38.55], [-4.16, -6.19, 38.55], [-9.31, -10.13, 36.78], [-9.38, -5.32, 36.78], [-5.16, -4.58, 36.78], [-3.07, -7.72, 36.78], [-5.18, -9.14, 36.78], [-5.14, -0.03, 36.78], [-7.15, -6.22, 36.78], [-11.54, -9.23, 36.78], [-4.16, -6.19, 35.01], [-6.16, -2.97, 35.01], [-12.49, -7.72, 34.89], [-6.21, -7.72, 34.89], [-8.25, -9.25, 34.76], [-10.44, -6.19, 34.76], [-7.16, -3.81, 32.92], [-2.98, -5.2, 33.13], [-7.28, -10.86, 33.0], [-9.41, -7.75, 32.98], [-11.54, -9.16, 32.98], [-7.29, -6.28, 33.06], [-9.18, -12.52, 32.94], [-5.28, -9.2, 32.93], [-10.51, -6.28, 31.16], [-8.32, -9.26, 31.24], [-6.37, -7.65, 31.15], [-12.53, -7.83, 30.96], [-5.97, -2.79, 31.01], [-4.18, -6.23, 31.25], [-9.46, -9.95, 29.07], [-9.71, -5.68, 28.88], [-4.88, -4.55, 29.56], [-3.24, -7.52, 29.38], [-5.37, -8.97, 29.07], [-9.21, -12.44, 29.04], [-7.15, -5.73, 29.52], [-11.83, -9.39, 29.1], [-4.22, -6.03, 27.67], [-6.51, -7.21, 27.66], [-8.87, -7.92, 27.75], [-12.2, -2.99, 46.48], [-10.51, -1.5, 45.92], [-8.45, -0.01, 46.1], [-13.47, -3.8, 44.61], [-5.16, -11.48, 44.08], [-13.32, -10.94, 44.26], [-7.2, -1.2, 44.26], [-9.24, -2.85, 44.29], [-13.49, -6.26, 44.34], [-15.55, -12.4, 44.31], [-3.19, -2.99, 44.38], [-12.58, -12.51, 42.49], [-14.56, -9.29, 42.7], [-4.12, -1.48, 42.58], [-10.45, -1.5, 42.39], [-12.46, -2.99, 42.36], [-6.28, -12.49, 42.31], [-15.59, -10.13, 40.57], [-11.48, -11.6, 40.57], [-11.44, -4.58, 40.57], [-0.97, -1.44, 40.57], [-3.09, -2.86, 40.57], [-11.42, -0.03, 40.57], [-13.43, -6.22, 40.57], [-9.45, -2.95, 40.57], [-6.25, -12.47, 38.8], [-12.44, -2.97, 38.8], [-10.39, -1.44, 38.67], [-4.11, -1.44, 38.68], [-14.53, -9.25, 38.55], [-12.53, -12.47, 38.55], [-13.5, -3.85, 36.78], [-5.2, -11.6, 36.78], [-13.53, -10.86, 36.78], [-7.25, -1.44, 36.78], [-9.37, -2.86, 36.78], [-13.51, -6.31, 36.78], [-15.52, -12.5, 36.78], [-3.17, -2.95, 36.78], [-12.53, -12.47, 35.01], [-14.53, -9.25, 35.01], [-4.11, -1.44, 34.89], [-10.39, -1.44, 34.89], [-12.44, -2.97, 34.76], [-6.25, -12.47, 34.76], [-15.59, -10.13, 33.06], [-11.37, -11.58, 33.06], [-11.47, -4.64, 32.97], [-0.97, -1.44, 33.01], [-3.08, -2.78, 32.94], [-11.37, -0.03, 32.97], [-13.43, -6.3, 32.97], [-9.44, -3.0, 33.06], [-6.11, -12.34, 31.25], [-12.44, -3.01, 31.27], [-10.35, -1.59, 31.17], [-3.92, -1.3, 30.82], [-14.89, -9.54, 30.76], [-12.58, -12.44, 31.1], [-13.43, -4.06, 29.25], [-4.46, -10.97, 30.13], [-13.52, -11.12, 29.22], [-7.12, -1.19, 29.42], [-8.99, -2.94, 29.48], [-13.64, -6.49, 29.22], [-11.46, -0.15, 29.1], [-3.05, -2.94, 29.14], [-8.41, -0.17, 27.6], [-10.34, -1.89, 27.71], [-11.49, -4.14, 27.77]], "largest_force_eV_per_A": 0.052}, "notes_on_the_results": {"warnings": ["MgSc₂S₄'s bare levels, and so the dipole, are those of its partly filled plane, and may be far from a real surface's. So may the line-up, where the crystals hardly bond.", "The joined cell has rearranged, moving an atom of S in MgSc₂S₄ by 1.6 Å, and another search could end elsewhere.", "Alone, the slab of MgSc₂S₄ has rearranged, moving an atom of S by 1.6 Å, much as in the joined cell. Its bare levels are that slab's, and the work is measured against it."]}, "run_times": ["structure search with the learned potential PET-MAD and D3 (266 atoms): 478 s on 16 vCPUs (AMD EPYC).", "r²SCAN+rVV10 potentials and edges of a bulk crystal in our DFT code, 2 runs (2 to 14 atoms): 9 to 10 s each on 16 vCPUs (AMD EPYC).", "HSE06 band edges of a bulk crystal in our DFT code, 2 runs (2 to 14 atoms): 5 to 12 s each on 16 vCPUs (AMD EPYC).", "r²SCAN+rVV10 relaxation of a slab in our DFT code, 3 runs (126 to 266 atoms): 95 to 1,752 s each on 16 vCPUs (AMD EPYC).", "r²SCAN+rVV10 single point of a slab in our DFT code, 3 runs (126 to 266 atoms): 87 to 1,338 s each on 16 vCPUs (AMD EPYC, Intel Xeon)."]}